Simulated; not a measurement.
{"material": "I4/mmm Sr₃Ti₂O₇(001) on R-3 SbI₃(01-12)", "family": "junctions of semiconductors and insulators", "design": {"substrate": "SbI3", "film": "Sr3Ti2O7", "fit": 1}, "method": "One abrupt interface between two stoichiometric slabs in vacuum, at 0 K, with the film strained to the substrate. Indices are on the axes of each space group's standard setting. Each crystal was relaxed beforehand in r²SCAN+rVV10 in VASP. The learned potential PET-MAD ranked its faces and endings, and with D3 chose the arrangement, and but for magnetic metals and some other magnets set the film's thinning and inner displacements and each slab's far face, which DFT holds as they are. r²SCAN+rVV10 in our DFT code (PAW, 480 eV, dipole correction) relaxed up to 6 Å on each side of the interface, and the same atoms of each slab alone, for up to three pairs of endings. The values are those of the pair with the highest work of separation less the cost of its two cuts, which is the potential's less what the bare slabs gain in DFT. Band edges are those of the unstrained bulk crystals in HSE06, plus any spin–orbit shift from r²SCAN in VASP, lined up by the atoms' potentials in each slab's middle, and followed to the interface along any field there.", "check_against_measurements": {"summary": "The valence offsets were compared with published measurements on 103 pairs, whatever face was measured, and the conduction offsets on 40, many of them derived from measured gaps. They were 0.91 and 0.93 eV off (root mean square). Half of the valence offsets were within 0.38 eV, but 19 missed by over 1 eV, and the worst by 3.9 eV. Sorted afterwards, those with a face that is said to be made neutral by a partly filled plane, or with a warning of a field, did no better than predicting no change, and those with a gap of over 6 eV were about 1.2 eV off. The work and the dipole are unchecked. About a fifth of the library was added after this comparison: most of its magnets, ordered alloys and semimetals, every crystal of over 24 atoms, and those with Pr, Nd or a noble gas.", "properties": {"valence offset": {"bar": "missed, with a mean error in a change of 0.92 eV, against a bar of 0.35 and 1.76 for predicting no change", "least_change_taken_as_resolved": "0.95 eV"}, "conduction offset": {"bar": "missed, with a mean error in a change of 0.70 eV, against a bar of 0.35 and 1.42 for predicting no change", "least_change_taken_as_resolved": "0.95 eV"}}}, "known_limit": "Our DFT code often warns that a k-mesh, which is shifted off Γ, lacks the crystal's symmetry. For 107 bulk crystals with that warning, the HSE06 gaps were within 0.1 eV of VASP's. Its effect on the slabs is untested.", "warnings": ["Nothing tests how far the two crystals would react in time, or whether this interface could be grown. Other faces, endings or oxygen contents can give very different values."], "substrate": {"formula": "SbI3", "space_group": "R-3", "lattice_lengths_A": [7.431, 7.431, 20.74], "face": "(01-12)", "cells_in_the_ending": 1, "outer_planes_before_relaxing": "I₂, Sb at 0.9 Å, I₂ at 1.8 Å, Sb at 2.7 Å", "on_the_relaxed_bare_face": "each element's outermost atom lies at a depth of 0.0 Å for I and 1.0 Å for Sb", "hse06_gap_eV": 2.19, "r2scan_rvv10_gap_without_spin_orbit_coupling_eV": 2.27, "spin_orbit_coupling_included": true, "bare_ionisation_energy_eV": 6.17, "bare_electron_affinity_eV": 3.98}, "film": {"formula": "Sr3Ti2O7", "space_group": "I4/mmm", "lattice_lengths_A": [3.896, 3.896, 20.329], "face": "(001)", "cells_in_the_ending": 1, "outer_planes_before_relaxing": "SrO, TiO₂ at 2.0 Å", "on_the_relaxed_bare_face": "each element's outermost atom lies at a depth of 0.0 Å for O, 0.1 Å for Sr and 1.9 Å for Ti", "note": "The lattice lengths are the unstrained crystal's, and the bare levels the strained film's.", "hse06_gap_eV": 3.45, "r2scan_rvv10_gap_without_spin_orbit_coupling_eV": 2.35, "spin_orbit_coupling_included": true, "bare_ionisation_energy_eV": 4.6, "bare_electron_affinity_eV": 1.15}, "fit": "4 cells of Sr₃Ti₂O₇(001) on 1 of SbI₃(01-12), with [100] along [2-1-10], in 60.5 Å² and 128 atoms; the film is strained by +4.4% and −4.6% in the plane and +0.3% along its normal", "values": {"valence_offset_eV": 0.93, "conduction_offset_eV": 2.19, "work_of_separation_J_per_m2": 0.29, "shortest_distance_across_A": 3.34, "interface_dipole_eV": -0.64, "alignment": "staggered (type II), with the lower conduction edge in SbI₃ and the higher valence edge in Sr₃Ti₂O₇"}, "standard_errors": {}, "definitions": {"valence_offset_eV": "The film's valence edge less the substrate's.", "conduction_offset_eV": "The film's conduction edge less the substrate's.", "work_of_separation_J_per_m2": "The energy to part the interface into two relaxed slabs, with the film still strained.", "shortest_distance_across_A": "The shortest distance between an atom of the substrate and one of the film.", "interface_dipole_eV": "How far joining raises the film's levels against the substrate's, from where a common vacuum level puts them."}, "search": ["the learned potential PET-MAD, with D3's dispersion, relaxed 32 placings, and has a work of separation of 0.49 J/m² for this one", "SbI₃ ends, before relaxing and in one cell of its face, in I₂, Sb at 0.9 Å, I₂ at 1.8 Å, Sb at 2.7 Å", "Sr₃Ti₂O₇ ends, before relaxing and in one cell of its face, in SrO, TiO₂ at 2.0 Å"], "other_endings": [], "bonding": "shortest distance across 3.34 Å (O–I, the film's atom first); contacts within 1.17 times their covalent radii and 0.7 Å of both atoms' shortest: Sr–I 5.0 per nm² at 3.35–3.64 Å", "structure": {"cell_A": [[7.431, 0.0, 0.0], [0.0, 8.137, 0.0], [0.0, 0.0, 56.0]], "symbols": "I I Sb I I Sb I I I I Sb I I Sb I I I I Sb I I Sb I I I I Sb I I Sb I I O Sr Ti O O Sr O O O Ti Sr O O Sr Ti O O Sr O O O Ti Sr O O Sr Ti O O Sr O O O Ti Sr O O Sr Ti O O Sr O O O Ti Sr O O Sr Ti O O Sr O O O Ti Sr O O Sr Ti O O Sr O O O Ti Sr O O Sr Ti O O Sr O O O Ti Sr O O Sr Ti O O Sr O O O Ti Sr O", "substrate_atoms": 32, "positions_from_the_learned_potential_A": [[2.57, 1.27, 7.58], [1.2, 5.22, 7.65], [0.17, 7.6, 8.6], [6.17, 2.47, 9.41], [5.01, 6.4, 9.44], [3.89, 1.03, 10.23], [2.51, 3.52, 11.21], [1.17, 7.47, 11.2], [6.19, 4.68, 13.06], [4.92, 0.53, 13.09], [3.72, 3.13, 13.98], [2.44, 5.78, 14.83], [1.28, 1.66, 14.91], [0.0, 4.31, 15.77], [6.23, 6.91, 16.65], [4.95, 2.76, 16.68], [2.48, 8.08, 18.53], [1.2, 3.92, 18.56], [0.0, 6.52, 19.44], [6.16, 1.04, 20.3], [4.99, 5.05, 20.38], [3.72, 7.71, 21.24], [2.51, 2.17, 22.12], [1.24, 6.15, 22.15], [6.34, 3.4, 24.0], [4.95, 7.39, 24.05], [3.62, 1.71, 24.84], [2.51, 4.56, 25.99], [1.33, 0.39, 25.95], [7.4, 3.3, 26.59], [6.18, 5.74, 27.4], [5.02, 1.41, 27.53], [3.32, 1.02, 48.42], [1.46, 3.21, 48.25], [7.03, 5.24, 46.51], [1.46, 0.93, 46.45], [3.32, 3.03, 46.49], [1.46, 3.17, 44.48], [7.04, 5.13, 44.5], [1.46, 5.16, 42.55], [7.04, 3.13, 42.55], [7.04, 5.16, 42.52], [1.46, 3.13, 40.74], [7.04, 5.16, 40.56], [1.46, 3.13, 38.27], [7.04, 5.16, 38.08], [1.46, 3.13, 36.3], [3.32, 3.13, 36.27], [1.46, 1.09, 36.27], [7.04, 5.17, 34.34], [1.49, 3.14, 34.34], [7.04, 3.52, 32.45], [1.71, 5.24, 32.32], [1.43, 3.02, 32.29], [7.05, 5.09, 30.57], [1.43, 3.19, 30.39], [7.03, 1.02, 48.42], [5.18, 3.21, 48.25], [3.32, 5.24, 46.51], [5.18, 0.93, 46.45], [7.03, 3.03, 46.49], [5.18, 3.17, 44.48], [3.32, 5.13, 44.5], [5.18, 5.16, 42.55], [3.32, 3.13, 42.55], [3.32, 5.16, 42.52], [5.18, 3.13, 40.74], [3.32, 5.16, 40.56], [5.18, 3.13, 38.27], [3.32, 5.16, 38.08], [5.18, 3.13, 36.3], [7.04, 3.13, 36.27], [5.18, 1.09, 36.27], [3.32, 5.08, 34.34], [5.16, 3.14, 34.35], [3.32, 2.97, 32.34], [4.94, 5.24, 32.35], [5.22, 3.02, 32.3], [3.35, 4.97, 30.42], [5.23, 3.22, 30.44], [3.32, 5.09, 48.42], [1.46, 7.28, 48.25], [7.03, 1.17, 46.51], [1.46, 5.0, 46.45], [3.32, 7.1, 46.49], [1.46, 7.24, 44.48], [7.04, 1.06, 44.5], [1.46, 1.09, 42.55], [7.04, 7.19, 42.55], [7.04, 1.09, 42.52], [1.46, 7.19, 40.74], [7.04, 1.09, 40.56], [1.46, 7.19, 38.27], [7.04, 1.09, 38.08], [1.46, 7.19, 36.3], [3.32, 7.19, 36.27], [1.46, 5.16, 36.27], [7.04, 1.02, 34.33], [1.44, 7.2, 34.34], [7.04, 7.05, 32.34], [1.23, 1.18, 32.32], [1.51, 7.08, 32.3], [7.02, 0.86, 30.47], [1.51, 7.26, 30.42], [7.03, 5.09, 48.42], [5.18, 7.28, 48.25], [3.32, 1.17, 46.51], [5.18, 5.0, 46.45], [7.03, 7.1, 46.49], [5.18, 7.24, 44.48], [3.32, 1.06, 44.5], [5.18, 1.09, 42.55], [3.32, 7.19, 42.55], [3.32, 1.09, 42.52], [5.18, 7.19, 40.74], [3.32, 1.09, 40.56], [5.18, 7.19, 38.27], [3.32, 1.09, 38.08], [5.18, 7.19, 36.3], [7.04, 7.19, 36.27], [5.18, 5.16, 36.27], [3.33, 1.1, 34.34], [5.2, 7.21, 34.35], [3.32, 7.6, 32.45], [5.41, 1.17, 32.34], [5.13, 7.08, 32.31], [3.31, 1.01, 30.53], [5.11, 7.25, 30.44]], "relaxed_positions_A": [[2.57, 1.27, 7.58], [1.2, 5.22, 7.65], [0.17, 7.6, 8.6], [6.17, 2.47, 9.41], [5.01, 6.4, 9.44], [3.89, 1.03, 10.23], [2.51, 3.52, 11.21], [1.17, 7.47, 11.2], [6.19, 4.68, 13.06], [4.92, 0.53, 13.09], [3.72, 3.13, 13.98], [2.44, 5.78, 14.83], [1.28, 1.66, 14.91], [0.0, 4.31, 15.77], [6.23, 6.91, 16.65], [4.95, 2.76, 16.68], [2.48, 8.08, 18.53], [1.2, 3.92, 18.56], [0.0, 6.52, 19.44], [6.16, 1.04, 20.3], [4.99, 5.05, 20.38], [3.72, 7.71, 21.24], [2.51, 2.17, 22.12], [1.24, 6.15, 22.15], [6.42, 3.32, 24.17], [4.93, 7.35, 24.01], [3.64, 1.7, 24.96], [2.51, 4.51, 25.95], [1.37, 0.33, 25.98], [7.42, 3.32, 26.84], [6.19, 5.76, 27.43], [4.96, 1.44, 27.56], [3.32, 1.0, 48.41], [1.46, 3.2, 48.24], [7.03, 5.23, 46.5], [1.46, 0.91, 46.44], [3.32, 3.02, 46.48], [1.46, 3.15, 44.47], [7.04, 5.12, 44.49], [1.46, 5.14, 42.54], [7.04, 3.11, 42.54], [7.04, 5.14, 42.51], [1.46, 3.11, 40.74], [7.04, 5.15, 40.55], [1.46, 3.11, 38.26], [7.04, 5.14, 38.07], [1.46, 3.11, 36.3], [3.32, 3.11, 36.27], [1.46, 1.08, 36.26], [7.03, 5.15, 34.34], [1.49, 3.13, 34.3], [7.04, 3.49, 32.43], [1.69, 5.22, 32.31], [1.43, 3.02, 32.31], [7.05, 5.11, 30.61], [1.4, 3.16, 30.33], [7.04, 1.0, 48.41], [5.18, 3.2, 48.24], [3.32, 5.23, 46.5], [5.18, 0.91, 46.44], [7.04, 3.02, 46.48], [5.18, 3.15, 44.47], [3.32, 5.12, 44.49], [5.18, 5.14, 42.54], [3.32, 3.11, 42.54], [3.32, 5.14, 42.51], [5.18, 3.11, 40.74], [3.32, 5.15, 40.55], [5.18, 3.11, 38.26], [3.32, 5.14, 38.07], [5.18, 3.11, 36.3], [7.04, 3.11, 36.27], [5.18, 1.08, 36.26], [3.33, 5.09, 34.34], [5.15, 3.13, 34.31], [3.32, 2.99, 32.28], [4.96, 5.23, 32.33], [5.21, 3.01, 32.3], [3.34, 4.98, 30.45], [5.25, 3.18, 30.4], [3.32, 5.07, 48.41], [1.46, 7.27, 48.24], [7.03, 1.16, 46.5], [1.46, 4.98, 46.44], [3.32, 7.09, 46.48], [1.46, 7.22, 44.47], [7.04, 1.05, 44.49], [1.46, 1.08, 42.54], [7.04, 7.18, 42.54], [7.04, 1.08, 42.51], [1.46, 7.18, 40.74], [7.04, 1.08, 40.55], [1.46, 7.18, 38.26], [7.04, 1.08, 38.07], [1.46, 7.18, 36.3], [3.32, 7.18, 36.27], [1.46, 5.15, 36.26], [7.04, 1.01, 34.34], [1.45, 7.19, 34.32], [7.04, 7.06, 32.33], [1.25, 1.17, 32.33], [1.5, 7.08, 32.31], [7.04, 0.9, 30.5], [1.51, 7.25, 30.41], [7.04, 5.07, 48.41], [5.18, 7.27, 48.24], [3.32, 1.16, 46.5], [5.18, 4.98, 46.44], [7.04, 7.09, 46.48], [5.18, 7.22, 44.47], [3.32, 1.05, 44.49], [5.18, 1.08, 42.54], [3.32, 7.18, 42.54], [3.32, 1.08, 42.51], [5.18, 7.18, 40.74], [3.32, 1.08, 40.55], [5.18, 7.18, 38.26], [3.32, 1.08, 38.07], [5.18, 7.18, 36.3], [7.04, 7.18, 36.27], [5.18, 5.15, 36.26], [3.33, 1.08, 34.34], [5.19, 7.2, 34.32], [3.32, 7.57, 32.43], [5.4, 1.17, 32.34], [5.14, 7.09, 32.31], [3.29, 1.01, 30.57], [5.13, 7.25, 30.41]], "largest_force_eV_per_A": 0.043}, "run_times": ["structure search with the learned potential PET-MAD and D3 (128 atoms): 495 s on 16 vCPUs (AMD EPYC).", "r²SCAN+rVV10 potentials and edges of a bulk crystal in our DFT code, 2 runs (8 to 12 atoms): 7 to 9 s each on 16 vCPUs (AMD EPYC).", "HSE06 band edges of a bulk crystal in our DFT code, 2 runs (8 to 12 atoms): 14 to 41 s each on 16 vCPUs (AMD EPYC, Intel Xeon).", "r²SCAN+rVV10 relaxation of a slab in our DFT code, 3 runs (32 to 128 atoms): 32 to 1,249 s each on 16 vCPUs (Intel Xeon).", "r²SCAN+rVV10 single point of a slab in our DFT code, 3 runs (32 to 128 atoms): 42 to 352 s each on 16 vCPUs (Intel Xeon)."]}